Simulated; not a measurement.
{"series": "Adsorption of AlMe3 on hydroxylated HfO₂", "what_changes": "its form and face", "about": "These values are gathered from the members' own records, and the series may have further members that aren't given here. A pair of members is compared in the methods that have both. The methods disagree on it if two put it in opposite orders, each by more than any stated margin, and it's otherwise too close to tell if one is within that margin. Signs are counted likewise. A percentage is null where the mean size is within the margin. Agreement between methods doesn't show that they're right.", "quantities": [{"quantity": "adsorption energy, in eV", "methods_and_checks": ["Plane-wave PAW DFT, with one adsorbate in a periodic slab's cell. A learned potential proposed the poses, r²SCAN+rVV10 relaxed the best, and the other functionals took its lowest structure, which they relaxed again on metals and left as it was elsewhere, so another form may be lower in them. Each value is for the lowest structure found in which the adsorbate stays whole, counted from the clean slab and the free adsorbate, and is negative for binding. A member that reacted in every start, or in effect in its lowest structure, is missing. Reactions weren't searched for and no barrier was calculated, so a member with no remark on a lower product may be only metastable too. Members can also differ in their cell, as each one's coverage shows, and unlike surfaces in their slab's thickness and in how fully they're ended."], "members": [{"member": "hydroxylated monoclinic HfO₂(-111), with 2.3 terminal OH and 2.3 bridging OH per nm²", "note": "0.8 per nm²; C bonded to the surface's Hf at 2.42 Å; counted from the monomer, though its vapour can be largely dimers; its class is unchecked against measurements", "r²SCAN+rVV10": -2.17, "rev-vdW-DF2": -1.65, "RPBE-D3": -1.48, "HSE06-D3": -2.23, "ωB97M-V": -2.16}, {"member": "hydroxylated monoclinic HfO₂(001), with 7.6 bridging OH per nm²", "note": "0.9 per nm²; Al bonded to the surface's O at 1.84 Å; counted from the monomer, though its vapour can be largely dimers; its class is unchecked against measurements", "r²SCAN+rVV10": -1.81, "rev-vdW-DF2": -1.46, "RPBE-D3": -1.35, "HSE06-D3": -1.9, "ωB97M-V": -1.82}, {"member": "amorphous HfO₂ with 6.7 OH per nm²", "note": "0.8 per nm²; Al bonded to the surface's O at 1.81 Å, with 1 Hf–O bond of the slab opened; counted from the monomer, though its vapour can be largely dimers; its class is unchecked against measurements", "r²SCAN+rVV10": -1.72, "rev-vdW-DF2": -1.45, "RPBE-D3": -1.35, "HSE06-D3": -1.69, "ωB97M-V": -1.65}], "agreement": {"margin": 0.05, "all methods": {"on_each_member's_sign": {"agree": 3, "disagree": 0}, "on_each_pair's_order": {"agree": 2, "disagree": 0, "too_close_to_tell": 1}}, "rev-vdW-DF2 against r²SCAN+rVV10": {"on_each_member's_sign": {"agree": 3, "disagree": 0}, "on_each_pair's_order": {"agree": 2, "disagree": 0, "too_close_to_tell": 1}, "mean_difference": 0.38, "mean_absolute_difference_as_percent_of_the_mean_size": 20.0, "mean_absolute_difference_in_changes_between_members_as_percent_of_their_mean_size": 55.6}, "RPBE-D3 against r²SCAN+rVV10": {"on_each_member's_sign": {"agree": 3, "disagree": 0}, "on_each_pair's_order": {"agree": 2, "disagree": 0, "too_close_to_tell": 1}, "mean_difference": 0.507, "mean_absolute_difference_as_percent_of_the_mean_size": 26.7, "mean_absolute_difference_in_changes_between_members_as_percent_of_their_mean_size": 71.1}, "HSE06-D3 against r²SCAN+rVV10": {"on_each_member's_sign": {"agree": 3, "disagree": 0}, "on_each_pair's_order": {"agree": 3, "disagree": 0}, "mean_difference": -0.04, "mean_absolute_difference_as_percent_of_the_mean_size": 3.2, "mean_absolute_difference_in_changes_between_members_as_percent_of_their_mean_size": 26.7}, "ωB97M-V against r²SCAN+rVV10": {"on_each_member's_sign": {"agree": 3, "disagree": 0}, "on_each_pair's_order": {"agree": 3, "disagree": 0}, "mean_difference": 0.0233, "mean_absolute_difference_as_percent_of_the_mean_size": 1.6, "mean_absolute_difference_in_changes_between_members_as_percent_of_their_mean_size": 17.8}}}]}